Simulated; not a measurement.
{"step": "SiHCl* → SiCl* + H*", "face": "NbSi₂(10-12)", "method": "r²SCAN+rVV10 single points in two plane-wave PAW programs, our DFT code and VASP 6.6.1 (at 600 eV, mostly on its GW or hard potentials, with real-space projectors and from a rough start in RPBE), on a saddle and the minima on its two sides, as rev-vdW-DF2 made them from a learned potential's path. They share the slab of 87 atoms, the k-mesh and the smearing. Both values are without spin, so that they can be compared. rev-vdW-DF2 found no moment at the saddle, though r²SCAN may have a lower, magnetic state. The minima needn't be the lowest states of the reactants and products, and a star marks what is adsorbed. This tests the programs, and says nothing of the functional's own error.", "bonded": {"before": "Si to 2 Nb and 2 Si; H to 1 Nb", "top": "Si to 2 Nb and 2 Si; H to 1 Nb", "after": "Si to 2 Nb and 2 Si; H to 1 Nb and 1 Si"}, "top_above_the_minimum_before_it_eV": {"our DFT code": 0.023, "VASP": 0.023, "difference": "0.000 eV, of values near zero"}, "top_above_the_minimum_after_it_eV": {"our DFT code": 0.231, "VASP": 0.233, "difference": "0.002 eV, 0.9% of their mean size"}, "run_times": ["r²SCAN+rVV10 single point on a slab in our DFT code, with a search for lower electronic states, 3 runs (90 atoms): 158 to 224 s each on 16 vCPUs (AMD EPYC)."]}